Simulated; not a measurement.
{"material": "Pm-3m PrMg(100) on I4/mmm SrO₂(001)", "family": "metals on semiconductors and insulators", "design": {"substrate": "SrO2", "film": "PrMg", "fit": 1}, "method": "One abrupt interface between two stoichiometric slabs in vacuum, at 0 K, with the film strained to the substrate. The bulk runs that line the slabs up are on that build too, but HSE06's edges are from an earlier one, and keep the places that they have there against the middle of r²SCAN+rVV10's gap. Indices are on the axes of each space group's standard setting. Each crystal was relaxed beforehand in r²SCAN+rVV10 in VASP. The learned potential PET-MAD ranked its faces and endings, and with D3 chose the arrangement, and but for magnetic metals and some other magnets set the film's thinning and inner displacements and each slab's far face, which DFT holds as they are. On earlier builds of our DFT code (PAW, 480 eV, dipole correction), r²SCAN+rVV10 first relaxed up to 6 Å on each side of the interface, and the same atoms of each slab alone, for up to three pairs of endings. The values are those of the pair with the highest work of separation less the cost of its two cuts, which is the potential's less what the bare slabs gain in DFT. Band edges are those of the unstrained bulk crystals in HSE06, plus any spin–orbit shift, lined up by the atoms' potentials in each slab's middle, and followed to the interface along any field there. The spin–orbit shifts of SrO₂ are from r²SCAN in VASP.", "check_against_measurements": {"summary": "The barriers were compared with published measurements on 249 pairs, whatever face was measured and with a pair's two barriers related by its measured gap, and were 0.45 eV off for electrons and 0.53 for holes (root mean square), with the largest misses on wide gaps. Their differences between two substrates under one metal beat predicting none, though for electrons only narrowly without the gaps of over 5 eV, but those between two metals on one substrate didn't: they were 0.44 eV off against 0.38, though 70% of those measured at 0.2 eV or more had the right sign. The works were compared with those of 62 pairs, mostly from liquid drops on ceramics or glass and then raised by 28% (the median by which the solid metals' calculated surface energies exceed their liquids' measured surface tensions), and were 0.76 J/m² too high on average, most of all on nitrides, SiC and diamond, and their differences were worse than predicting none (1.04 against 0.54 J/m²). The dipole is unchecked. Where two metals' barriers were calculated to differ by 0.65 eV or more, the measured difference was typically a third of that, so a ranking of metals is the calculation's, and may not hold in real contacts. The 25 electron barriers that were calculated at 0.6 eV or less, with 1.5 eV or more for holes, were 0.5 eV too low on average. About a fifth of the library was added after this comparison: most of its magnets, ordered alloys and semimetals, every crystal of over 24 atoms, and those with Pr, Nd or a noble gas. Eleven electron barriers with those metals, seven of them Cr's, were then 0.77 eV off, or 0.43 without Cr on BN, which was 2.2 eV too low. Three more were stopped unfinished.", "properties": {"electron barrier": {"bar": "missed, with an error in a change of substrate of 0.63 eV, against a bar of 0.40 and 1.31 for predicting no change", "least_change_taken_as_resolved": "0.65 eV"}, "hole barrier": {"bar": "missed, with an error in a change of substrate of 0.80 eV, against a bar of 0.40 and 1.71 for predicting no change", "least_change_taken_as_resolved": "0.8 eV"}}, "failed": {"a barrier's change between two metals on one substrate": "an error of 0.44 eV, against a bar of 0.40 and 0.38 for predicting no change", "work of separation": "an error in a change of 1.04 J/m², against a bar of 0.45 and 0.54 for predicting no change"}}, "known_limit": "Against measurements of liquid metals on crystals with a gap, this method's works of separation did worse than predicting no change. They are those of ideal, clean faces, and can be many times the measured ones, above all on diamond, SiC and nitrides. Our DFT code often warns that a k-mesh, which is shifted off Γ, lacks the crystal's symmetry. For 107 bulk crystals with that warning, the HSE06 gaps were within 0.1 eV of VASP's. Its effect on the slabs is untested.", "warnings": ["Nothing tests how far the two crystals would react in time, or whether this interface could be grown. Other faces, endings or oxygen contents can give very different values."], "caution": "Some of these results are doubtful; see the notes after them.", "substrate": {"formula": "SrO2", "space_group": "I4/mmm", "lattice_lengths_A": [3.532, 3.532, 6.64], "face": "(001)", "cells_in_the_ending": 1, "outer_planes_before_relaxing": "O, Sr at 0.7 Å, O at 1.5 Å", "on_the_relaxed_bare_face": "each element's outermost atom lies at a depth of 0.0 Å for O and 0.8 Å for Sr", "hse06_gap_eV": 4.7, "r2scan_rvv10_gap_without_spin_orbit_coupling_eV": 3.45, "spin_orbit_coupling_included": true, "bare_ionisation_energy_eV": 5.94, "bare_electron_affinity_eV": 1.24}, "film": {"formula": "PrMg", "space_group": "Pm-3m", "lattice_lengths_A": [3.909, 3.909, 3.909], "face": "(100)", "cells_in_the_ending": 1, "outer_planes_before_relaxing": "Pr, Mg at 2.0 Å", "on_the_relaxed_bare_face": "each element's outermost atom lies at a depth of 0.0 Å for Pr and 1.9 Å for Mg", "note": "The lattice lengths are the unstrained crystal's, and the bare levels the strained film's.", "bare_work_function_eV": 2.57}, "fit": "4 cells of PrMg(100) on 5 of SrO₂(001), with [001] along [120], in 62.4 Å² and 114 atoms; the film is strained by +1.0% and +1.0% in the plane and −1.8% along its normal", "values": {"electron_barrier_eV": 2.62, "hole_barrier_eV": 2.08, "work_of_separation_J_per_m2": 8.35, "shortest_distance_across_A": 1.98, "interface_dipole_eV": -1.29}, "standard_errors": {}, "definitions": {"electron_barrier_eV": "The substrate's conduction edge less the Fermi level.", "hole_barrier_eV": "The Fermi level less the substrate's valence edge.", "work_of_separation_J_per_m2": "The energy to part the interface into two relaxed slabs, with the film still strained.", "shortest_distance_across_A": "The shortest distance between an atom of the substrate and one of the film.", "interface_dipole_eV": "How far joining raises the film's levels against the substrate's, from where a common vacuum level puts them."}, "search": ["the learned potential PET-MAD, with D3's dispersion, relaxed 32 placings of 2 pairs of endings, and has a work of separation of 8.20 J/m² for this one", "SrO₂ ends, before relaxing and in one cell of its face, in O, Sr at 0.7 Å, O at 1.5 Å", "PrMg ends, before relaxing and in one cell of its face, in Pr, Mg at 2.0 Å", "the potential has no spin, and was given La in place of Pr"], "other_endings": [], "bonding": "shortest distance across 1.98 Å (Mg–O, the film's atom first); contacts within 1.17 times their covalent radii and 0.7 Å of both atoms' shortest: Mg–O 3.2 per nm² at 1.98–2.02 Å, Pr–O 28.9 per nm² at 2.20–2.69 Å", "structure": {"cell_A": [[3.532, 7.063, 0.0], [-7.063, 3.532, 0.0], [0.0, 0.0, 44.8]], "symbols": "O Sr O O Sr O O Sr O O Sr O O Sr O O Sr O O Sr O O Sr O O Sr O O Sr O O Sr O O Sr O O Sr O O Sr O O Sr O O Sr O O Sr O O Sr O O Sr O O Sr O O Sr O O Sr O O Sr O O Sr O O Sr O O Sr O O Sr O O Sr O O Sr O O Sr O Mg Pr Mg Pr Mg Pr Mg Pr Mg Pr Mg Pr Mg Pr Mg Pr Mg Pr Mg Pr Mg Pr Mg Pr", "substrate_atoms": 90, "positions_from_the_learned_potential_A": [[-0.0, 7.06, 7.09], [-1.77, 5.29, 7.89], [-0.0, 7.06, 8.6], [-1.78, 5.3, 10.44], [-3.54, 3.53, 11.19], [-1.77, 5.3, 11.93], [-3.53, 3.53, 13.76], [-1.77, 5.3, 14.5], [-3.53, 3.53, 15.25], [-1.77, 5.3, 17.08], [-3.53, 3.53, 17.83], [-1.77, 5.3, 18.57], [-3.53, 3.53, 20.4], [-1.75, 5.29, 20.95], [-3.51, 3.53, 21.92], [-1.65, 5.19, 24.8], [-3.51, 3.52, 24.46], [-0.2, 3.2, 27.3], [-3.54, 3.52, 7.09], [-1.77, 8.82, 7.89], [-3.53, 3.53, 8.6], [-1.78, 8.83, 10.44], [-3.54, 7.06, 11.19], [-1.77, 8.83, 11.93], [-3.53, 7.06, 13.76], [-1.77, 8.83, 14.5], [-3.53, 7.06, 15.25], [-1.77, 8.83, 17.08], [-3.53, 7.06, 17.83], [-1.77, 8.83, 18.57], [-3.53, 7.06, 20.4], [-1.78, 8.84, 20.96], [-3.45, 7.0, 21.89], [-1.84, 8.9, 24.74], [-3.51, 7.09, 24.3], [-0.28, 7.25, 26.79], [-3.54, 7.06, 7.09], [-5.3, 5.29, 7.89], [-3.53, 7.06, 8.6], [-5.31, 5.3, 10.44], [3.53, 7.06, 11.19], [-5.3, 5.3, 11.93], [0.0, 0.0, 13.76], [-5.3, 5.3, 14.5], [0.0, 0.0, 15.25], [-5.3, 5.3, 17.08], [0.0, 0.0, 17.83], [-5.3, 5.3, 18.57], [0.0, 0.0, 20.4], [-5.28, 5.31, 20.96], [-7.0, 3.6, 21.89], [-5.24, 5.37, 24.75], [3.49, 7.08, 24.3], [-3.55, 3.6, 27.21], [3.53, 7.06, 7.09], [1.76, 5.29, 7.89], [-3.53, 10.59, 8.6], [1.76, 5.3, 10.44], [-0.0, 3.53, 11.19], [1.77, 5.3, 11.93], [-0.0, 3.53, 13.76], [1.77, 5.3, 14.5], [-0.0, 3.53, 15.25], [1.77, 5.3, 17.08], [-0.0, 3.53, 17.83], [1.77, 5.3, 18.57], [-0.0, 3.53, 20.4], [1.77, 5.3, 21.27], [-0.06, 3.46, 21.9], [1.76, 5.28, 23.9], [0.05, 3.51, 24.3], [-3.28, 6.86, 26.79], [-0.0, 3.52, 7.09], [-1.77, 1.76, 7.89], [-0.0, 3.53, 8.6], [-1.78, 1.77, 10.44], [-0.0, 7.06, 11.19], [-1.77, 1.77, 11.93], [-0.0, 7.06, 13.76], [-1.77, 1.77, 14.5], [-0.0, 7.06, 15.25], [-1.77, 1.77, 17.08], [-0.0, 7.06, 17.83], [-1.77, 1.77, 18.57], [-0.0, 7.06, 20.4], [-1.77, 1.75, 20.95], [-0.05, 7.12, 21.9], [-1.81, 1.72, 24.81], [-0.01, 7.03, 24.32], [-6.89, 3.76, 26.78], [-1.7, 7.68, 37.71], [-4.35, 6.8, 35.71], [-1.7, 7.69, 33.72], [-4.38, 6.64, 31.65], [-1.45, 7.67, 30.16], [-5.2, 5.52, 27.09], [-3.47, 4.15, 37.71], [-6.12, 3.27, 35.71], [-3.47, 4.16, 33.72], [-6.11, 3.43, 31.6], [-3.46, 3.68, 29.43], [-2.12, 8.88, 27.08], [1.83, 5.92, 37.71], [-0.82, 5.04, 35.71], [1.83, 5.92, 33.72], [-0.93, 4.96, 31.86], [1.66, 5.81, 29.93], [-1.46, 5.28, 27.15], [0.07, 2.39, 37.71], [-2.58, 1.51, 35.71], [0.06, 2.39, 33.72], [-2.43, 1.6, 31.79], [-0.1, 2.98, 29.52], [-1.85, 1.39, 27.15]], "relaxed_positions_A": [[-0.0, 7.06, 7.09], [-1.77, 5.29, 7.89], [-0.0, 7.06, 8.6], [-1.78, 5.3, 10.44], [-3.54, 3.53, 11.19], [-1.77, 5.3, 11.93], [-3.53, 3.53, 13.76], [-1.77, 5.3, 14.5], [-3.53, 3.53, 15.25], [-1.77, 5.3, 17.08], [-3.53, 3.53, 17.83], [-1.77, 5.3, 18.57], [-3.53, 3.53, 20.4], [-1.91, 5.25, 21.05], [-3.49, 4.91, 22.84], [-1.51, 5.1, 25.15], [-3.54, 3.58, 24.64], [-0.27, 3.12, 27.78], [-3.54, 3.52, 7.09], [-1.77, 8.82, 7.89], [-3.53, 3.53, 8.6], [-1.78, 8.83, 10.44], [-3.54, 7.06, 11.19], [-1.77, 8.83, 11.93], [-3.53, 7.06, 13.76], [-1.77, 8.83, 14.5], [-3.53, 7.06, 15.25], [-1.77, 8.83, 17.08], [-3.53, 7.06, 17.83], [-1.77, 8.83, 18.57], [-3.53, 7.06, 20.4], [-1.7, 8.93, 20.89], [-3.45, 7.51, 21.81], [-1.85, 8.83, 24.81], [-3.57, 6.9, 24.19], [-0.29, 7.23, 27.01], [-3.54, 7.06, 7.09], [-5.3, 5.29, 7.89], [-3.53, 7.06, 8.6], [-5.31, 5.3, 10.44], [3.53, 7.06, 11.19], [-5.3, 5.3, 11.93], [0.0, 0.0, 13.76], [-5.3, 5.3, 14.5], [0.0, 0.0, 15.25], [-5.3, 5.3, 17.08], [0.0, 0.0, 17.83], [-5.3, 5.3, 18.57], [0.0, 0.0, 20.4], [-5.14, 5.25, 21.06], [-7.04, 3.67, 21.88], [-5.42, 5.42, 25.05], [3.47, 7.0, 24.3], [-3.61, 3.6, 27.53], [3.53, 7.06, 7.09], [1.76, 5.29, 7.89], [-3.53, 10.59, 8.6], [1.76, 5.3, 10.44], [-0.0, 3.53, 11.19], [1.77, 5.3, 11.93], [0.0, 3.53, 13.76], [1.77, 5.3, 14.5], [0.0, 3.53, 15.25], [1.77, 5.3, 17.08], [0.0, 3.53, 17.83], [1.77, 5.3, 18.57], [0.0, 3.53, 20.4], [1.71, 5.34, 21.23], [-0.08, 3.5, 21.88], [1.71, 5.27, 23.99], [0.02, 3.5, 24.24], [-3.32, 6.78, 27.02], [-0.0, 3.52, 7.09], [-1.77, 1.76, 7.89], [-0.0, 3.53, 8.6], [-1.78, 1.77, 10.44], [-0.0, 7.06, 11.19], [-1.77, 1.77, 11.93], [0.0, 7.06, 13.76], [-1.77, 1.77, 14.5], [0.0, 7.06, 15.25], [-1.77, 1.77, 17.08], [0.0, 7.06, 17.83], [-1.77, 1.77, 18.57], [0.0, 7.06, 20.4], [-1.8, 1.84, 20.9], [-0.02, 7.21, 21.89], [-1.84, 1.68, 24.92], [-0.05, 6.99, 24.38], [-6.97, 3.67, 26.91], [-1.76, 7.68, 37.92], [-4.41, 6.8, 35.93], [-1.76, 7.68, 33.93], [-4.42, 6.69, 31.87], [-1.49, 7.68, 30.33], [-5.27, 5.48, 27.25], [-3.53, 4.15, 37.92], [-6.18, 3.27, 35.93], [-3.53, 4.15, 33.93], [-6.21, 3.37, 31.86], [-3.58, 3.53, 29.54], [-2.17, 8.77, 27.07], [1.77, 5.91, 37.92], [-0.88, 5.03, 35.93], [1.77, 5.92, 33.93], [-0.95, 4.98, 32.13], [1.5, 5.88, 30.16], [-1.49, 5.26, 27.34], [0.0, 2.38, 37.92], [-2.65, 1.5, 35.93], [0.0, 2.39, 33.93], [-2.54, 1.58, 32.06], [-0.19, 2.96, 29.75], [-1.83, 1.36, 27.18]], "largest_force_eV_per_A": 0.045}, "notes_on_the_results": {"warnings": ["The joined cell has rearranged, moving an atom of O in SrO₂ by 3.7 Å and an atom of Pr in PrMg by 1.9 Å, and another search could end elsewhere.", "The crystals have begun to react or mix, and the values include that. These atoms have lost at least half of their shortest bonds to their own crystal, and are bonded to the other: 7 O of SrO₂ (from O to Pr), 2 O of SrO₂ (from O to Mg) and 2 Pr of PrMg (from Mg to O).", "In the joined cell, through much of the slab of PrMg, some distances between neighbours have changed by about 0.5 Å beyond any strain, so it may no longer have the structure that is named.", "The 4f electrons of Pr are held in the core, as for a trivalent atom. The earlier builds, which ran the first relaxations and any first HSE06 run, had pslibrary's PAW files with an added f projector that was set by agreement with VASP."]}, "run_times": ["structure search with the learned potential PET-MAD and D3 (114 atoms): 287 s on 16 vCPUs (AMD EPYC).", "r²SCAN+rVV10 potentials and edges of a bulk crystal in our DFT code (3 atoms): 7 s on 16 vCPUs (Intel Xeon).", "HSE06 band edges of a bulk crystal in our DFT code (3 atoms): 8 s on 16 vCPUs (Intel Xeon).", "r²SCAN+rVV10 relaxation of a slab in our DFT code, 2 runs (90 to 114 atoms): 74 to 735 s each on 16 vCPUs (Intel Xeon).", "r²SCAN+rVV10 single point of a slab in our DFT code, 2 runs (90 to 114 atoms): 68 to 239 s each on 16 vCPUs (AMD EPYC, Intel Xeon).", "r²SCAN+rVV10 relaxation of a slab in our DFT code (24 atoms): 92 s on 16 vCPUs (Intel Xeon).", "r²SCAN+rVV10 single point of a slab in our DFT code (24 atoms): 81 s on 16 vCPUs (Intel Xeon).", "r²SCAN+rVV10 single point of a slab in our DFT code, 2 runs (90 to 114 atoms): 66 to 102 s each on 16 vCPUs (AMD EPYC, Intel Xeon).", "r²SCAN+rVV10 single point of a slab in our DFT code (24 atoms): 29 s on 8 vCPUs (Intel Xeon).", "potentials and band edges of a bulk crystal in our DFT code, in r²SCAN+rVV10 (3 atoms): 12 s on 16 vCPUs (Intel Xeon).", "HSE06 band edges of SrO₂, at listed points and over the zone, in our DFT code (3 atoms): 11 s on 16 vCPUs (Intel Xeon)."]}